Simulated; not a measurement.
{"property": "local vibrational modes of a defect", "host": "cubic BN", "formula": "BN", "defect": "a vacancy of N paired with an interstitial H", "symbol": "v_N–H_i", "charge": "0", "space_group_of_the_host": "F-43m", "series": ["Local modes of an interstitial H paired with another defect, in cubic BN", "Local modes of v_N–H_i in cubic BN, by charge", "Local modes of v_N–H_i(0) across hosts"], "method": "Every value is calculated by DFT, and not measured, in the plane-wave PAW program VASP 6.6.1, and is in the meta-GGA r²SCAN unless it's under another method's name. The cell has 96 sites, on the lattice of r²SCAN in our DFT code, with one mean-value k-point, a cutoff of 500 eV and the PAW files B_GW, H_GW and N_GW_new. Each run began with a rough one in PBEsol. The form and spin that it starts from were the lowest at this charge in HSE06, in a search of many sites, shapes and spins in our DFT code, on an earlier build, in which this charge is stable for some Fermi levels. That leaves out states whose carrier spreads into the host's bands. Such a search misses a lower form in about 4% of cases. r²SCAN relaxed that start, and moved the light atom (H#1) by ±0.02 Å along three axes. The other force constants began as the perfect supercell's in r²SCAN, with guessed springs for new bonds. Those that a local mode needs were then calculated, by further moves along it, until at least 95% of it lay along calculated moves. That analysis is by our own code. To compare methods, the screened hybrid HSE06 and the GGAs PBEsol and RPBE were each set to relax the defect in that cell, and to move it there along the highest of those modes, up to three (only the highest of a degenerate set), allowing for a small change in their shape. All keep that one lattice. Each method's own would change its values. A stretch's anharmonic levels solve Schrödinger's equation on r²SCAN's curve along that mode alone. That leaves out its coupling to bends, rotation and the neighbours' own motion, which matters most for H between two atoms or in a strong hydrogen bond. There is no dispersion term, spin–orbit coupling, temperature or zero-point expansion of the lattice.", "lab_check": "For modes of H, r²SCAN passed a check against 43 measured lines, mostly stretches, in Si, Ge, III–V and II–VI compounds and oxides. Taking the anharmonic fundamental where one is given, it was 3.3% off on average and 12% at worst, and its changes between defects in one host were 15% off, with the right sign in all 61 that were over 3%. Ten of those stretches have only a harmonic value, which was 5% too high on average. With the same anharmonic shifts, HSE06 was about 4% off (mostly too high), PBEsol 6% (mostly too low) and RPBE 3%. Over both H and heavier atoms, 45 isotope shifts were 4.6% off. Most of the measured lines were read in abstracts, reviews and tables, and no mode in a gap of the host's bands was among them.", "known_error": "In 95 defects in oxides, nitrides and other crystals with wide gaps, a cell of about twice this size changed local modes by 0.5% on average and 2.6% at most, but for one that relaxed otherwise. A 2×2×2 k-mesh changed those of about 120 defects by 0.2% on average and 3% at most. Harder PAW files at 950 eV changed 115 defects' modes by 0.5% on average and 7% at most. Moving every atom changed three defects' by at most 0.2%. A mode near a band's edge can count as local in one cell and not in another, and one can be missed if it's weakly localised, above all in a gap, or if it lies mostly on a displaced neighbour. Under 1,000 cm⁻¹ HSE06's values, which come from its forces, are now and then rough. ", "definitions": "A local mode here lies outside the perfect crystal's phonon bands (over 1% above their top, or in a gap and 2.5% clear of them), and has at least 30% of its kinetic energy on the light atoms and their neighbours. The defect's other atoms may have modes of their own, which are given apart, and only where they were calculated and lie over 2% above the bands. The point group is that of the atoms within about 3 Å of the defect, to 0.05 Å. Modes that it makes degenerate are given as one, at their mean, since the cell's shape and its k-points can split them, and can lower the point group too. Wavenumbers are harmonic unless they're called anharmonic, and are for each element's commonest isotope. Whether a mode shows in infrared absorption or Raman scattering isn't calculated. A light atom's force constants and own wavenumbers are with every other atom held, along its three principal axes, and aren't lines of a spectrum. Its quartiles are those of the wavenumbers among which its kinetic energy along that axis is shared once all atoms move. Inside the host's bands these are rough, since they rest mostly on the perfect crystal's force constants, and are no sharp lines. A small v is a vacancy.", "structure_in_r²SCAN": {"shape": "One H lies between the sites, with 1 B at 1.10 Å. A 4-fold site of N is empty, 0.68 Å from the H.", "point_group": "C3v", "atoms_Å": {"H#1": "0.000 0.000 0.000", "B#2": "0.636 0.644 -0.633"}, "largest_force_left_eV/Å": 0.008}, "electrons_in_r²SCAN": {"net_spin_μB": 0, "least_gap_within_one_spin_at_the_k_point_eV": 2.61, "energies_of_other_net_spins_above_it_unrelaxed_eV": {"2 μB": 1.69}}, "top_of_the_host's_phonon_bands_in_r²SCAN": "1312 cm⁻¹, from the force constants of a perfect cell of 216 sites. Those lack the long-range field of the longest longitudinal optical waves, which may lie higher, or in a gap. Without that field a gap among the optical bands can also close, and a mode in it then isn't listed.", "local_modes": [{"r²SCAN_wavenumber_cm⁻¹": 3234, "degeneracy": 1, "lies": "146% above the host's phonon bands", "motion": "It mainly stretches B#2–H#1.", "shares_of_its_kinetic_energy": {"H#1": 0.93, "B#2": 0.07}, "moves_for_a_longest_of_1": {"H#1": "-0.58 -0.58 0.58", "B#2": "0.05 0.05 -0.05"}, "changes_of_bonds_with_those_moves": {"H#1–B#2": 1.08}, "direction_of_H#1's_move": "0° from a ⟨111⟩ direction", "isotopes_in_r²SCAN": [{"change": "D in place of H at H#1", "wavenumber_cm⁻¹": 2370, "shift_cm⁻¹": -863.6, "ratio_of_H's_to_D's": 1.364}, {"change": "¹⁰B in place of ¹¹B at B#2", "wavenumber_cm⁻¹": 3245, "shift_cm⁻¹": 11.0}], "anharmonic_in_r²SCAN": {"fundamental_cm⁻¹": 3140, "change_from_the_harmonic_%": -2.9, "first_overtone_cm⁻¹": 6182, "fundamental_with_D_cm⁻¹": 2320, "ratio_of_H's_to_D's": 1.353, "change_in_B#2–H#1_in_Å_and_energy_in_eV": ["-0.270 2.149", "-0.135 0.412", "0.000 0.000", "0.135 0.260", "0.270 0.843", "0.405 1.538"]}, "by_method_cm⁻¹": {"r²SCAN": 3234, "HSE06": 3230, "PBEsol": 3100, "RPBE": 3180}, "methods'_range_as_%_of_their_mean": 4.2}], "light_atoms_in_r²SCAN": [{"atom": "H#1", "neighbours_Å": {"B#2": 1.104}, "principal_axes": [{"axis": "-0.58 -0.58 0.58", "force_constant_eV/Å²": 36.3, "own_wavenumber_cm⁻¹": 3129, "quartiles_cm⁻¹": [3230, 3230, 3230]}, {"axis": "-0.72 0.69 -0.03", "force_constant_eV/Å²": 4.48, "own_wavenumber_cm⁻¹": 1100, "quartiles_cm⁻¹": [930, 1230, 1250]}, {"axis": "0.38 0.43 0.82", "force_constant_eV/Å²": 4.35, "own_wavenumber_cm⁻¹": 1083, "quartiles_cm⁻¹": [880, 1220, 1240]}], "harmonic_zero_point_energy_saved_by_D_meV": 93}], "bonds_by_method_Å": {"H#1–B#2": {"r²SCAN": 1.104, "HSE06": 1.109, "PBEsol": 1.123, "RPBE": 1.112}}, "host_crystal": {"primitive_cell_Å": ["1.8049 -1.8049 0.0000", "-1.8049 0.0000 -1.8049", "1.8049 1.8049 0.0000"], "supercell_matrices": {"96 sites": [[2, -2, 0], [4, 3, 3], [-2, 1, 3]]}}, "run_times": ["r²SCAN relaxation, force constants and local modes, in VASP, in the small cell (96 atoms): 1,157 s on 16 vCPUs (Intel Xeon).", "HSE06 relaxation and displacements, in VASP, in the small cell (96 atoms): 720 s on 16 vCPUs (Intel Xeon).", "PBEsol relaxation and displacements, in VASP, in the small cell (96 atoms): 91 s on 16 vCPUs (AMD EPYC).", "RPBE relaxation and displacements, in VASP, in the small cell (96 atoms): 147 s on 16 vCPUs (Intel Xeon).", "r²SCAN single point at another spin, in VASP, in the small cell (96 atoms): 88 s on 16 vCPUs (AMD EPYC)."]}